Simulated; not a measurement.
{"material": "P6₃mc CdS(10-10) on P3₁21 Te(10-10)", "family": "junctions of semiconductors and insulators", "design": {"substrate": "Te", "film": "CdS", "fit": 1}, "method": "One abrupt interface between two stoichiometric slabs in vacuum, at 0 K, with the film strained to the substrate. Indices are on the axes of each space group's standard setting. Each crystal was relaxed beforehand in r²SCAN+rVV10 in VASP. The learned potential PET-MAD ranked its faces and endings, and with D3 chose the arrangement, and but for magnetic metals and some other magnets set the film's thinning and inner displacements and each slab's far face, which DFT holds as they are. r²SCAN+rVV10 in our DFT code (PAW, 480 eV, dipole correction) relaxed up to 6 Å on each side of the interface, and the same atoms of each slab alone, for up to three pairs of endings. The values are those of the pair with the highest work of separation less the cost of its two cuts, which is the potential's less what the bare slabs gain in DFT. Band edges are those of the unstrained bulk crystals in HSE06, plus any spin–orbit shift from r²SCAN in VASP, lined up by the atoms' potentials in each slab's middle, and followed to the interface along any field there.", "check_against_measurements": {"summary": "The valence offsets were compared with published measurements on 103 pairs, whatever face was measured, and the conduction offsets on 40, many of them derived from measured gaps. They were 0.91 and 0.93 eV off (root mean square). Half of the valence offsets were within 0.38 eV, but 19 missed by over 1 eV, and the worst by 3.9 eV. Sorted afterwards, those with a face that is said to be made neutral by a partly filled plane, or with a warning of a field, did no better than predicting no change, and those with a gap of over 6 eV were about 1.2 eV off. The work and the dipole are unchecked. About a fifth of the library was added after this comparison: most of its magnets, ordered alloys and semimetals, every crystal of over 24 atoms, and those with Pr, Nd or a noble gas.", "properties": {"valence offset": {"bar": "missed, with a mean error in a change of 0.92 eV, against a bar of 0.35 and 1.76 for predicting no change", "least_change_taken_as_resolved": "0.95 eV"}, "conduction offset": {"bar": "missed, with a mean error in a change of 0.70 eV, against a bar of 0.35 and 1.42 for predicting no change", "least_change_taken_as_resolved": "0.95 eV"}}}, "warnings": ["Nothing tests how far the two crystals would react in time, or whether this interface could be grown. Other faces, endings or oxygen contents can give very different values."], "substrate": {"formula": "Te", "space_group": "P3_121", "lattice_lengths_A": [4.467, 4.467, 5.95], "face": "(10-10)", "cells_in_the_ending": 1, "outer_planes_before_relaxing": "Te, Te at 1.0 Å, Te at 2.1 Å", "hse06_gap_eV": 0.41, "r2scan_rvv10_gap_without_spin_orbit_coupling_eV": 0.34, "spin_orbit_coupling_included": true, "bare_ionisation_energy_eV": 4.7, "bare_electron_affinity_eV": 4.29}, "film": {"formula": "CdS", "space_group": "P6_3mc", "lattice_lengths_A": [4.149, 4.149, 6.761], "face": "(10-10)", "cells_in_the_ending": 1, "outer_planes_before_relaxing": "CdS, CdS at 1.2 Å", "on_the_relaxed_bare_face": "each element's outermost atom lies at a depth of 0.0 Å for S and 0.8 Å for Cd", "note": "The lattice lengths are the unstrained crystal's, and the bare levels the strained film's.", "hse06_gap_eV": 2.19, "r2scan_rvv10_gap_without_spin_orbit_coupling_eV": 1.59, "spin_orbit_coupling_included": true, "bare_ionisation_energy_eV": 6.76, "bare_electron_affinity_eV": 4.57}, "fit": "6 cells of CdS(10-10) on 6 of Te(10-10), with [1-210] along [0001], in 159.5 Å² and 252 atoms; the film is strained by −0.9% and −4.4% in the plane and +3.2% along its normal", "values": {"valence_offset_eV": -1.32, "conduction_offset_eV": 0.46, "work_of_separation_J_per_m2": 0.28, "shortest_distance_across_A": 2.89, "interface_dipole_eV": 0.74, "alignment": "straddling (type I), with the lower conduction edge in Te and the higher valence edge in Te"}, "standard_errors": {}, "definitions": {"valence_offset_eV": "The film's valence edge less the substrate's.", "conduction_offset_eV": "The film's conduction edge less the substrate's.", "work_of_separation_J_per_m2": "The energy to part the interface into two relaxed slabs, with the film still strained.", "shortest_distance_across_A": "The shortest distance between an atom of the substrate and one of the film.", "interface_dipole_eV": "How far joining raises the film's levels against the substrate's, from where a common vacuum level puts them."}, "search": ["the learned potential PET-MAD, with D3's dispersion, relaxed 32 placings, and has a work of separation of 0.30 J/m² for this one", "Te ends, before relaxing and in one cell of its face, in Te, Te at 1.0 Å, Te at 2.1 Å", "CdS ends, before relaxing and in one cell of its face, in CdS, CdS at 1.2 Å"], "other_endings": [], "bonding": "shortest distance across 2.89 Å (S–Te, the film's atom first); contacts within 1.17 times their covalent radii and 0.7 Å of both atoms' shortest: Cd–Te 3.1 per nm² at 3.08–3.22 Å", "structure": {"cell_A": [[0.0, 11.901, 0.0], [-13.4, 0.0, 0.0], [0.0, 0.0, 57.6]], "symbols": "Te Te Te Te Te Te Te Te Te Te Te Te Te Te Te Te Te Te Te Te Te Te Te Te Te Te Te Te Te Te Te Te Te Te Te Te Te Te Te Te Te Te Te Te Te Te Te Te Te Te Te Te Te Te Te Te Te Te Te Te Te Te Te Te Te Te Te Te Te Te Te Te Te Te Te Te Te Te Te Te Te Te Te Te Te Te Te Te Te Te Te Te Te Te Te Te Te Te Te Te Te Te Te Te Te Te Te Te Cd S Cd S Cd S Cd S Cd S Cd S Cd S Cd S Cd S Cd S Cd S Cd S Cd S Cd S Cd S Cd S Cd S Cd S Cd S Cd S Cd S Cd S Cd S Cd S Cd S Cd S Cd S Cd S Cd S Cd S Cd S Cd S Cd S Cd S Cd S Cd S Cd S Cd S Cd S Cd S Cd S Cd S Cd S Cd S Cd S Cd S Cd S Cd S Cd S Cd S Cd S Cd S Cd S Cd S Cd S Cd S Cd S Cd S Cd S Cd S Cd S Cd S Cd S Cd S Cd S Cd S Cd S Cd S Cd S Cd S Cd S Cd S", "substrate_atoms": 108, "positions_from_the_learned_potential_A": [[-6.18, 11.79, 6.78], [-7.86, 1.9, 7.69], [-6.12, 3.88, 8.81], [-8.36, 11.89, 10.7], [-5.65, 1.98, 11.72], [-8.34, 3.97, 12.74], [-6.11, 0.0, 14.56], [-7.88, 1.98, 15.58], [-6.11, 3.97, 16.61], [-8.34, 0.0, 18.43], [-5.65, 1.98, 19.45], [-8.34, 3.97, 20.48], [-6.11, 0.0, 22.29], [-7.88, 1.98, 23.32], [-6.11, 3.94, 24.32], [-8.28, 11.86, 25.99], [-5.84, 2.12, 27.72], [-8.71, 3.9, 28.27], [-6.18, 5.84, 6.78], [-7.86, 7.85, 7.69], [-6.12, 9.83, 8.81], [-8.36, 5.94, 10.7], [-5.65, 7.93, 11.72], [-8.34, 9.92, 12.74], [-6.11, 5.95, 14.56], [-7.88, 7.93, 15.58], [-6.11, 9.92, 16.61], [-8.34, 5.95, 18.43], [-5.65, 7.93, 19.45], [-8.34, 9.92, 20.48], [-6.11, 5.95, 22.29], [-7.88, 7.93, 23.32], [-6.09, 9.9, 24.31], [-8.4, 5.9, 26.29], [-5.96, 7.99, 27.41], [-8.53, 10.07, 28.22], [-1.72, 11.79, 6.78], [-3.4, 1.9, 7.69], [-1.65, 3.88, 8.81], [-3.89, 11.89, 10.7], [-1.18, 1.98, 11.72], [-3.87, 3.97, 12.74], [-1.64, 0.0, 14.56], [-3.42, 1.98, 15.58], [-1.64, 3.97, 16.61], [-3.87, 0.0, 18.43], [-1.18, 1.98, 19.45], [-3.87, 3.97, 20.48], [-1.64, 0.0, 22.29], [-3.42, 1.98, 23.32], [-1.69, 3.99, 24.34], [-4.06, 0.14, 26.67], [-1.17, 2.1, 27.28], [-4.12, 4.27, 28.62], [-1.72, 5.84, 6.78], [-3.4, 7.85, 7.69], [-1.65, 9.83, 8.81], [-3.89, 5.94, 10.7], [-1.18, 7.93, 11.72], [-3.87, 9.92, 12.74], [-1.64, 5.95, 14.56], [-3.42, 7.93, 15.58], [-1.64, 9.92, 16.61], [-3.87, 5.95, 18.43], [-1.18, 7.93, 19.45], [-3.87, 9.92, 20.48], [-1.64, 5.95, 22.29], [-3.42, 7.93, 23.32], [-1.72, 9.95, 24.37], [-4.05, 6.09, 26.49], [-1.04, 7.98, 27.42], [-4.1, 9.86, 28.48], [-10.65, 11.79, 6.78], [-12.33, 1.9, 7.69], [-10.58, 3.88, 8.81], [-12.83, 11.89, 10.7], [-10.12, 1.98, 11.72], [-12.81, 3.97, 12.74], [-10.57, 0.0, 14.56], [-12.35, 1.98, 15.58], [-10.57, 3.97, 16.61], [-12.81, 0.0, 18.43], [-10.12, 1.98, 19.45], [-12.81, 3.97, 20.48], [-10.57, 0.0, 22.29], [-12.35, 1.98, 23.32], [-10.55, 3.97, 24.38], [-13.0, 0.2, 26.03], [-10.12, 1.85, 26.96], [-12.59, 4.0, 28.08], [-10.65, 5.84, 6.78], [-12.33, 7.85, 7.69], [-10.58, 9.83, 8.81], [-12.83, 5.94, 10.7], [-10.12, 7.93, 11.72], [-12.81, 9.92, 12.74], [-10.57, 5.95, 14.56], [-12.35, 7.93, 15.58], [-10.57, 9.92, 16.61], [-12.81, 5.95, 18.43], [-10.12, 7.93, 19.45], [-12.81, 9.92, 20.48], [-10.57, 5.95, 22.29], [-12.35, 7.93, 23.32], [-10.57, 9.96, 24.36], [-12.81, 6.08, 26.15], [-10.15, 7.95, 27.28], [-12.58, 9.95, 28.05], [-3.01, 9.5, 49.98], [-11.95, 9.5, 50.82], [-12.59, 7.52, 49.44], [-1.75, 7.52, 49.21], [-2.57, 11.48, 46.81], [-11.79, 11.48, 46.98], [-12.55, 9.5, 45.61], [-1.68, 9.5, 45.57], [-2.5, 9.49, 43.18], [-11.74, 9.5, 43.22], [-12.55, 7.51, 41.91], [-1.68, 7.52, 41.86], [-2.5, 11.48, 39.47], [-11.74, 11.49, 39.52], [-12.55, 9.5, 38.2], [-1.68, 9.5, 38.16], [-2.5, 9.49, 35.77], [-11.74, 9.5, 35.81], [-12.5, 7.51, 34.43], [-1.64, 7.51, 34.49], [-2.55, 11.58, 32.08], [-11.7, 11.45, 32.14], [-12.86, 9.53, 31.03], [-1.9, 9.54, 30.81], [-9.71, 9.5, 49.98], [-5.25, 9.5, 50.82], [-5.89, 7.52, 49.44], [-8.44, 7.52, 49.21], [-9.27, 11.48, 46.81], [-5.09, 11.48, 46.98], [-5.85, 9.5, 45.61], [-8.38, 9.5, 45.57], [-9.2, 9.49, 43.18], [-5.04, 9.5, 43.22], [-5.85, 7.51, 41.91], [-8.38, 7.52, 41.86], [-9.2, 11.48, 39.47], [-5.04, 11.49, 39.52], [-5.85, 9.5, 38.2], [-8.38, 9.5, 38.16], [-9.2, 9.49, 35.77], [-5.04, 9.5, 35.81], [-5.86, 7.52, 34.49], [-8.4, 7.5, 34.47], [-9.13, 11.55, 32.03], [-5.1, 11.65, 32.12], [-5.84, 9.59, 30.95], [-8.33, 9.44, 30.94], [-3.01, 1.57, 49.98], [-11.95, 1.57, 50.82], [-12.59, 11.48, 49.44], [-1.75, 11.48, 49.21], [-2.57, 3.55, 46.81], [-11.79, 3.55, 46.98], [-12.55, 1.56, 45.61], [-1.68, 1.57, 45.57], [-2.5, 1.56, 43.18], [-11.74, 1.57, 43.22], [-12.55, 11.48, 41.91], [-1.68, 11.48, 41.86], [-2.5, 3.54, 39.47], [-11.74, 3.55, 39.52], [-12.55, 1.56, 38.2], [-1.68, 1.57, 38.16], [-2.5, 1.56, 35.77], [-11.74, 1.57, 35.81], [-12.57, 11.48, 34.52], [-1.69, 11.48, 34.46], [-2.52, 3.57, 32.05], [-11.69, 3.61, 32.12], [-12.89, 1.57, 31.39], [-1.8, 1.6, 30.69], [-9.71, 1.57, 49.98], [-5.25, 1.57, 50.82], [-5.89, 11.48, 49.44], [-8.44, 11.48, 49.21], [-9.27, 3.55, 46.81], [-5.09, 3.55, 46.98], [-5.85, 1.56, 45.61], [-8.38, 1.57, 45.57], [-9.2, 1.56, 43.18], [-5.04, 1.57, 43.22], [-5.85, 11.48, 41.91], [-8.38, 11.48, 41.86], [-9.2, 3.54, 39.47], [-5.04, 3.55, 39.52], [-5.85, 1.56, 38.2], [-8.38, 1.57, 38.16], [-9.2, 1.56, 35.77], [-5.04, 1.57, 35.81], [-5.89, 11.49, 34.51], [-8.41, 11.48, 34.46], [-9.09, 3.58, 32.0], [-5.08, 3.48, 32.13], [-6.14, 1.62, 30.8], [-8.6, 1.58, 30.56], [-3.01, 5.53, 49.98], [-11.95, 5.53, 50.82], [-12.59, 3.55, 49.44], [-1.75, 3.55, 49.21], [-2.57, 7.52, 46.81], [-11.79, 7.52, 46.98], [-12.55, 5.53, 45.61], [-1.68, 5.53, 45.57], [-2.5, 5.52, 43.18], [-11.74, 5.54, 43.22], [-12.55, 3.55, 41.91], [-1.68, 3.55, 41.86], [-2.5, 7.51, 39.47], [-11.74, 7.52, 39.52], [-12.55, 5.53, 38.2], [-1.68, 5.53, 38.16], [-2.5, 5.52, 35.77], [-11.74, 5.54, 35.81], [-12.56, 3.56, 34.51], [-1.68, 3.55, 34.45], [-2.48, 7.51, 32.13], [-11.79, 7.45, 31.97], [-12.93, 5.43, 30.9], [-1.96, 5.58, 30.64], [-9.71, 5.53, 49.98], [-5.25, 5.53, 50.82], [-5.89, 3.55, 49.44], [-8.44, 3.55, 49.21], [-9.27, 7.52, 46.81], [-5.09, 7.52, 46.98], [-5.85, 5.53, 45.61], [-8.38, 5.53, 45.57], [-9.2, 5.52, 43.18], [-5.04, 5.54, 43.22], [-5.85, 3.55, 41.91], [-8.38, 3.55, 41.86], [-9.2, 7.51, 39.47], [-5.04, 7.52, 39.52], [-5.85, 5.53, 38.2], [-8.38, 5.53, 38.16], [-9.2, 5.52, 35.77], [-5.04, 5.54, 35.81], [-5.89, 3.55, 34.52], [-8.41, 3.54, 34.44], [-9.23, 7.42, 32.1], [-5.03, 7.52, 32.1], [-5.86, 5.51, 30.87], [-8.32, 5.6, 30.69]], "relaxed_positions_A": [[-6.18, 11.79, 6.78], [-7.86, 1.9, 7.69], [-6.12, 3.88, 8.81], [-8.36, 11.89, 10.7], [-5.65, 1.98, 11.72], [-8.34, 3.97, 12.74], [-6.11, 0.0, 14.56], [-7.88, 1.98, 15.58], [-6.11, 3.97, 16.61], [-8.34, 0.0, 18.43], [-5.65, 1.98, 19.45], [-8.34, 3.97, 20.48], [-6.11, 0.0, 22.29], [-7.88, 1.98, 23.32], [-6.12, 3.96, 24.31], [-8.25, 11.83, 25.96], [-5.83, 2.13, 27.7], [-8.68, 3.88, 28.22], [-6.18, 5.84, 6.78], [-7.86, 7.85, 7.69], [-6.12, 9.83, 8.81], [-8.36, 5.94, 10.7], [-5.65, 7.93, 11.72], [-8.34, 9.92, 12.74], [-6.11, 5.95, 14.56], [-7.88, 7.93, 15.58], [-6.11, 9.92, 16.61], [-8.34, 5.95, 18.43], [-5.65, 7.93, 19.45], [-8.34, 9.92, 20.48], [-6.11, 5.95, 22.29], [-7.88, 7.93, 23.32], [-6.09, 9.9, 24.32], [-8.39, 5.89, 26.25], [-5.96, 7.96, 27.38], [-8.53, 10.06, 28.16], [-1.72, 11.79, 6.78], [-3.4, 1.9, 7.69], [-1.65, 3.88, 8.81], [-3.89, 11.89, 10.7], [-1.18, 1.98, 11.72], [-3.87, 3.97, 12.74], [-1.64, 0.0, 14.56], [-3.42, 1.98, 15.58], [-1.64, 3.97, 16.61], [-3.87, 0.0, 18.43], [-1.18, 1.98, 19.45], [-3.87, 3.97, 20.48], [-1.64, 0.0, 22.29], [-3.42, 1.98, 23.32], [-1.68, 3.98, 24.35], [-4.04, 0.12, 26.67], [-1.14, 2.06, 27.25], [-4.1, 4.25, 28.6], [-1.72, 5.84, 6.78], [-3.4, 7.85, 7.69], [-1.65, 9.83, 8.81], [-3.89, 5.94, 10.7], [-1.18, 7.93, 11.72], [-3.87, 9.92, 12.74], [-1.64, 5.95, 14.56], [-3.42, 7.93, 15.58], [-1.64, 9.92, 16.61], [-3.87, 5.95, 18.43], [-1.18, 7.93, 19.45], [-3.87, 9.92, 20.48], [-1.64, 5.95, 22.29], [-3.42, 7.93, 23.32], [-1.71, 9.94, 24.37], [-4.03, 6.06, 26.47], [-1.08, 7.98, 27.37], [-4.11, 9.85, 28.45], [-10.65, 11.79, 6.78], [-12.33, 1.9, 7.69], [-10.58, 3.88, 8.81], [-12.83, 11.89, 10.7], [-10.12, 1.98, 11.72], [-12.81, 3.97, 12.74], [-10.57, 0.0, 14.56], [-12.35, 1.98, 15.58], [-10.57, 3.97, 16.61], [-12.81, 0.0, 18.43], [-10.12, 1.98, 19.45], [-12.81, 3.97, 20.48], [-10.57, 0.0, 22.29], [-12.35, 1.98, 23.32], [-10.56, 3.97, 24.37], [-12.94, 0.17, 25.99], [-10.09, 1.83, 26.92], [-12.61, 4.01, 28.05], [-10.65, 5.84, 6.78], [-12.33, 7.85, 7.69], [-10.58, 9.83, 8.81], [-12.83, 5.94, 10.7], [-10.12, 7.93, 11.72], [-12.81, 9.92, 12.74], [-10.57, 5.95, 14.56], [-12.35, 7.93, 15.58], [-10.57, 9.92, 16.61], [-12.81, 5.95, 18.43], [-10.12, 7.93, 19.45], [-12.81, 9.92, 20.48], [-10.57, 5.95, 22.29], [-12.35, 7.93, 23.32], [-10.57, 9.93, 24.34], [-12.83, 6.07, 26.12], [-10.15, 7.92, 27.23], [-12.61, 9.97, 28.0], [-3.0, 9.51, 49.98], [-11.94, 9.51, 50.82], [-12.58, 7.52, 49.45], [-1.74, 7.52, 49.22], [-2.57, 11.49, 46.82], [-11.79, 11.49, 46.98], [-12.55, 9.5, 45.62], [-1.68, 9.51, 45.57], [-2.5, 9.5, 43.18], [-11.73, 9.51, 43.23], [-12.55, 7.52, 41.91], [-1.68, 7.52, 41.87], [-2.5, 11.48, 39.47], [-11.73, 11.49, 39.52], [-12.55, 9.5, 38.2], [-1.68, 9.51, 38.16], [-2.5, 9.5, 35.77], [-11.73, 9.51, 35.81], [-12.5, 7.52, 34.44], [-1.63, 7.51, 34.49], [-2.53, 11.58, 32.07], [-11.69, 11.46, 32.14], [-12.85, 9.54, 31.04], [-1.87, 9.54, 30.81], [-9.7, 9.51, 49.98], [-5.24, 9.51, 50.82], [-5.88, 7.52, 49.45], [-8.44, 7.52, 49.22], [-9.27, 11.49, 46.82], [-5.09, 11.49, 46.98], [-5.85, 9.5, 45.62], [-8.38, 9.51, 45.57], [-9.2, 9.5, 43.18], [-5.03, 9.51, 43.23], [-5.85, 7.52, 41.91], [-8.38, 7.52, 41.87], [-9.2, 11.48, 39.47], [-5.03, 11.49, 39.52], [-5.85, 9.5, 38.2], [-8.38, 9.51, 38.16], [-9.2, 9.5, 35.77], [-5.03, 9.51, 35.81], [-5.87, 7.52, 34.49], [-8.4, 7.51, 34.48], [-9.13, 11.56, 32.05], [-5.07, 11.65, 32.12], [-5.87, 9.58, 31.0], [-8.33, 9.45, 30.97], [-3.0, 1.57, 49.98], [-11.94, 1.57, 50.82], [-12.58, 11.49, 49.45], [-1.74, 11.49, 49.22], [-2.57, 3.56, 46.82], [-11.79, 3.56, 46.98], [-12.55, 1.57, 45.62], [-1.68, 1.57, 45.57], [-2.5, 1.56, 43.18], [-11.73, 1.58, 43.23], [-12.55, 11.49, 41.91], [-1.68, 11.49, 41.87], [-2.5, 3.55, 39.47], [-11.73, 3.56, 39.52], [-12.55, 1.57, 38.2], [-1.68, 1.57, 38.16], [-2.5, 1.56, 35.77], [-11.73, 1.58, 35.81], [-12.57, 11.49, 34.53], [-1.68, 11.49, 34.46], [-2.52, 3.57, 32.05], [-11.68, 3.62, 32.11], [-12.89, 1.58, 31.37], [-1.79, 1.61, 30.66], [-9.7, 1.57, 49.98], [-5.24, 1.57, 50.82], [-5.88, 11.49, 49.45], [-8.44, 11.49, 49.22], [-9.27, 3.56, 46.82], [-5.09, 3.56, 46.98], [-5.85, 1.57, 45.62], [-8.38, 1.57, 45.57], [-9.2, 1.56, 43.18], [-5.03, 1.58, 43.23], [-5.85, 11.49, 41.91], [-8.38, 11.49, 41.87], [-9.2, 3.55, 39.47], [-5.03, 3.56, 39.52], [-5.85, 1.57, 38.2], [-8.38, 1.57, 38.16], [-9.2, 1.56, 35.77], [-5.03, 1.58, 35.81], [-5.88, 11.5, 34.51], [-8.39, 11.49, 34.47], [-9.08, 3.58, 31.99], [-5.07, 3.48, 32.13], [-6.14, 1.62, 30.8], [-8.6, 1.58, 30.56], [-3.0, 5.54, 49.98], [-11.94, 5.54, 50.82], [-12.58, 3.56, 49.45], [-1.74, 3.56, 49.22], [-2.57, 7.52, 46.82], [-11.79, 7.52, 46.98], [-12.55, 5.54, 45.62], [-1.68, 5.54, 45.57], [-2.5, 5.53, 43.18], [-11.73, 5.54, 43.23], [-12.55, 3.55, 41.91], [-1.68, 3.56, 41.87], [-2.5, 7.52, 39.47], [-11.73, 7.53, 39.52], [-12.55, 5.54, 38.2], [-1.68, 5.54, 38.16], [-2.5, 5.53, 35.77], [-11.73, 5.54, 35.81], [-12.55, 3.57, 34.51], [-1.68, 3.55, 34.44], [-2.47, 7.52, 32.13], [-11.78, 7.45, 31.96], [-12.94, 5.43, 30.92], [-1.96, 5.58, 30.64], [-9.7, 5.54, 49.98], [-5.24, 5.54, 50.82], [-5.88, 3.56, 49.45], [-8.44, 3.56, 49.22], [-9.27, 7.52, 46.82], [-5.09, 7.52, 46.98], [-5.85, 5.54, 45.62], [-8.38, 5.54, 45.57], [-9.2, 5.53, 43.18], [-5.03, 5.54, 43.23], [-5.85, 3.55, 41.91], [-8.38, 3.56, 41.87], [-9.2, 7.52, 39.47], [-5.03, 7.53, 39.52], [-5.85, 5.54, 38.2], [-8.38, 5.54, 38.16], [-9.2, 5.53, 35.77], [-5.03, 5.54, 35.81], [-5.89, 3.56, 34.52], [-8.41, 3.55, 34.43], [-9.23, 7.43, 32.1], [-5.0, 7.52, 32.11], [-5.86, 5.51, 30.9], [-8.32, 5.59, 30.69]], "largest_force_eV_per_A": 0.045}, "run_times": ["structure search with the learned potential PET-MAD and D3 (252 atoms): 380 s on 16 vCPUs (AMD EPYC).", "r²SCAN+rVV10 potentials and edges of a bulk crystal in our DFT code, 2 runs (3 to 4 atoms): 4 to 5 s each on 16 vCPUs (AMD EPYC, Intel Xeon).", "HSE06 band edges of a bulk crystal in our DFT code, 2 runs (3 to 4 atoms): 7 to 23 s each on 16 vCPUs (AMD EPYC, Intel Xeon).", "r²SCAN+rVV10 relaxation of a slab in our DFT code (252 atoms): 704 s on 60 vCPUs (AMD EPYC).", "r²SCAN+rVV10 single point of a slab in our DFT code (252 atoms): 223 s on 60 vCPUs (AMD EPYC).", "r²SCAN+rVV10 relaxation of a slab in our DFT code, 2 runs (108 to 144 atoms): 84 to 381 s each on 16 vCPUs (AMD EPYC, Intel Xeon).", "r²SCAN+rVV10 single point of a slab in our DFT code, 2 runs (108 to 144 atoms): 67 to 129 s each on 16 vCPUs (AMD EPYC).", "r²SCAN+rVV10 relaxation of a slab in our DFT code, with no result as it stopped with an error, 2 runs: 354 to 625 s each on 16 vCPUs (Intel Xeon).", "r²SCAN+rVV10 single point of a slab in our DFT code, with no result as it stopped with an error, 2 runs: 564 to 568 s each on 16 vCPUs (Intel Xeon)."]}